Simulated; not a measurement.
{"formula": "Ca8Si11", "space_group": "Imm2", "property": "orbital make-up of the electronic states", "method": {"name": "r²SCAN, with Löwdin's projections of the states", "program": "our DFT code", "known_error": "In our tests on 61 crystals, our DFT code and VASP agreed within 0.05 eV on a centre and 1 point on a share nine times in ten, but another choice of orbitals often changes a share by 10 to 60% of itself, and typically moves a centre by 0.1 eV, or by 0.3 for an early metal's d and 0.7 for a metal's p."}, "notes": ["Our DFT code projects the states on free atoms' orbitals, made orthogonal by Löwdin's method, and our own script averages over energy, so counts and shares are approximate.", "A shell's centre is the mean energy of the middle 80% of its filled states, over all its element's atoms, and its marks are the means around their 10% and 90% points. Its count includes its share of the bonds, so a formally empty shell has one too.", "Energies are from the Fermi level, and states are counted down to −17 eV. A shell may have gaps between its marks, so its centre is a mean and needn't be a level. Weight in a distant band can pull a mark far out, and the centre too.", "Densities of states are of both spins, and are converged to about 5%, except beside narrow peaks and in dips. Those at the Fermi level are averaged over about 0.1 eV, so beside a steep edge they take in its tail.", "The rest of the states lies in shells that aren't named, such as most elements' outer s, or in no orbital, as between the atoms. Most metals' empty p shells aren't projected on, so their neighbours' counts and shares take in part of that weight.", "The empty d shell of Ca is projected on for the shares, and not for the counts.", "The d shell of Ca is wide enough to take in part of the neighbours' states, so its weight at the Fermi level can be too high."], "values": {"filled_shells": {"Si 3p": {"electrons_per_atom": 3.4, "centre_eV": -3.18, "lower_mark_eV": -7.4, "upper_mark_eV": -1.0}}, "states_at_the_fermi_level_per_eV_per_atom": 0.39, "mean_states_per_eV_per_atom_in_ranges_from_the_fermi_level": {"−1.5 to 0 eV": 0.35, "−0.3 to 0 eV": 0.33, "0 to 0.3 eV": 0.45, "0 to 1.5 eV": 0.43}, "shares_at_the_fermi_level_percent": {"Ca 3d": 46, "Si 3p": 39, "the rest": 15}, "states_at_the_fermi_level_per_eV_per_atom_of_its_element": {"Ca 3d": 0.43, "Si 3p": 0.26}}, "structure": {"cell": {"a": 4.434, "b": 7.831, "c": 24.488}, "sites": [["Ca", "2a", 0, 0, 0], ["Ca", "2a", 0, 0, 0.2706], ["Ca", "2b", 0, 0.5, 0.0021], ["Ca", "2b", 0, 0.5, 0.2737], ["Ca", "4d", 0, 0.249, 0.1426], ["Ca", "4d", 0, 0.2495, 0.8693], ["Si", "2a", 0, 0, 0.3984], ["Si", "2a", 0, 0, 0.5904], ["Si", "2a", 0, 0, 0.687], ["Si", "2b", 0, 0.5, 0.4024], ["Si", "2b", 0, 0.5, 0.6819], ["Si", "4d", 0, 0.2455, 0.4569], ["Si", "4d", 0, 0.2524, 0.7423], ["Si", "4d", 0, 0.277, 0.5533]], "relaxed_in": "r²SCAN", "starting_structure": "a guess, made by putting other elements into another crystal's structure, and relaxing or resizing it with learned potentials"}, "ground_state": {"method": "r²SCAN", "program": "our DFT code", "energy_above_hull_meV_per_atom": 33, "magnetic_order": "none"}, "notes_on_the_results": {"notes": ["Within 1.5 eV of the Fermi level the density of states, per eV and atom and averaged over about 0.1 eV, is highest (0.58) at −1.20 eV. Within 1.5 eV of the Fermi level it is lowest (0.24) at −0.55 eV."]}, "run_times": {"this_property": ["Our DFT code, r²SCAN single point with density of states, 2 runs (19 atoms, 8×8×8 k-mesh, 15×15×15 k-mesh for the density of states): 4.4 to 4.7 min each on 16 vCPUs (AMD EPYC).", "Of these, the runs added for the analysis of the shells (methods run: r²SCAN) used 70 vCPU-minutes.", "Of these, the runs added for the analysis of the Fermi level (methods run: r²SCAN) used 75 vCPU-minutes.", "A calculation may also rest on runs that weren't added for it."]}}